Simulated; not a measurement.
{"material": "amorphous Si₄₉Al₄₅Ti₆ oxynitride with 36% N", "family": "silicate, aluminate and oxynitride glasses", "design": {"Al": 45, "Mg": 0, "Sr": 0, "La": 0, "Y": 0, "Sc": 0, "Ta": 0, "Ti": 6, "nitrogen": 36}, "nominal_atomic_percent": {"Si": 19.57, "Al": 17.97, "Ti": 2.4, "O": 38.44, "N": 21.62}, "method": "One small cell of this glass, which a learned potential quenched from the melt. r²SCAN in the DFT code relaxed the atoms without spin, in a cell whose volume the potential had set, and HSE06 was run on the result. A gap lies between a cell's highest filled and lowest empty levels at Γ, so tail and defect states count. The formation energy is from the elements' crystals and O₂ and N₂ molecules, with no correction. The quench is many orders of magnitude faster than any real melt's, and the glass has no hydrogen or pores, so a deposited film may be denser or lighter. This composition may crystallise, unmix or lose nitrogen when it is really melted.", "check_against_measurements": "None of these values has been checked against measurements.", "atoms_in_the_cell": {"Al": 15, "N": 17, "O": 31, "Si": 16, "Ti": 1}, "shows_crystalline_order": false, "formation_energy_ev_per_atom": -2.285, "r2scan_gap_ev": 2.631, "hse06_gap_ev": 3.853, "relaxation": {"converged": true, "steps": 6, "energy_change_ev": -0.103, "largest_force_left_ev_per_angstrom": 0.04}, "structure_from_the_learned_potential": {"cubic_cell_side_angstrom": 9.884, "positions_angstrom": {"Al": [[0.722, 4.184, 6.302], [6.064, 3.802, 5.415], [8.76, 0.887, 9.382], [1.683, 5.911, 1.465], [1.6, 9.008, 9.621], [8.638, 8.793, 4.48], [1.331, 3.936, 9.261], [6.711, 3.455, 0.595], [1.863, 2.646, 1.863], [8.09, 3.693, 7.89], [5.902, 5.95, 8.425], [0.304, 6.401, 3.88], [4.169, 4.166, 0.499], [5.963, 5.852, 2.799], [2.271, 7.128, 7.148]], "N": [[7.83, 8.606, 7.729], [8.529, 6.7, 9.606], [7.896, 2.002, 1.225], [5.032, 9.175, 7.254], [7.835, 9.419, 0.468], [5.805, 7.562, 9.381], [2.497, 4.242, 1.143], [4.313, 0.362, 4.778], [9.749, 4.942, 4.907], [0.265, 9.796, 8.636], [9.748, 4.491, 7.952], [5.791, 0.595, 2.287], [3.109, 7.785, 5.615], [3.305, 1.589, 2.256], [0.407, 7.273, 7.378], [2.848, 8.802, 3.065], [2.919, 8.089, 8.612]], "O": [[0.35, 2.932, 2.754], [9.732, 9.638, 5.875], [5.578, 4.685, 1.498], [4.625, 3.895, 6.365], [1.146, 5.717, 9.578], [1.66, 0.958, 4.266], [7.511, 4.373, 6.331], [2.076, 6.314, 3.382], [4.647, 6.721, 3.461], [4.305, 0.043, 0.044], [6.206, 6.679, 6.803], [7.336, 6.701, 2.145], [4.33, 5.067, 8.722], [0.758, 2.432, 6.227], [8.318, 4.355, 1.171], [6.427, 2.253, 4.774], [8.032, 2.052, 8.33], [6.92, 9.008, 5.288], [1.126, 0.146, 1.314], [6.812, 4.436, 8.92], [0.479, 2.678, 0.326], [1.489, 7.682, 1.081], [8.44, 7.001, 4.78], [8.038, 0.083, 3.285], [6.753, 5.006, 4.206], [9.866, 5.932, 2.153], [2.654, 3.241, 8.312], [2.407, 0.319, 6.662], [5.075, 2.555, 0.386], [0.209, 8.258, 3.437], [2.335, 5.247, 6.788]], "Si": [[9.224, 2.968, 1.528], [3.528, 4.291, 7.455], [3.101, 0.521, 3.582], [9.525, 8.82, 7.435], [4.5, 8.643, 8.87], [3.722, 9.337, 6.129], [7.45, 8.113, 9.38], [3.262, 7.377, 3.95], [4.594, 1.153, 1.215], [8.156, 5.392, 5.118], [1.332, 8.775, 2.314], [6.456, 8.319, 6.742], [8.49, 6.024, 1.289], [7.414, 0.442, 1.798], [1.157, 0.95, 5.817], [9.798, 6.127, 8.538]], "Ti": [[6.098, 0.613, 4.212]]}}, "structure_relaxed_by_dft": {"cubic_cell_side_angstrom": 9.884, "positions_angstrom": {"Al": [[0.716, 4.164, 6.315], [6.057, 3.789, 5.413], [8.774, 0.868, 9.343], [1.679, 5.913, 1.461], [1.604, 8.989, 9.622], [8.624, 8.796, 4.464], [1.313, 3.928, 9.269], [6.716, 3.439, 0.597], [1.856, 2.666, 1.888], [8.085, 3.68, 7.89], [5.916, 5.964, 8.434], [0.3, 6.42, 3.881], [4.168, 4.16, 0.503], [5.957, 5.865, 2.782], [2.275, 7.128, 7.133]], "N": [[7.849, 8.647, 7.751], [8.535, 6.705, 9.594], [7.876, 2.01, 1.258], [5.031, 9.167, 7.264], [7.849, 9.439, 0.469], [5.815, 7.581, 9.371], [2.497, 4.248, 1.147], [4.312, 0.35, 4.768], [9.756, 4.987, 4.95], [0.298, 9.799, 8.625], [9.741, 4.474, 7.964], [5.78, 0.572, 2.278], [3.123, 7.78, 5.617], [3.295, 1.598, 2.255], [0.407, 7.274, 7.368], [2.858, 8.796, 3.048], [2.922, 8.061, 8.618]], "O": [[0.34, 2.938, 2.776], [9.746, 9.622, 5.875], [5.582, 4.676, 1.493], [4.614, 3.901, 6.36], [1.135, 5.709, 9.58], [1.661, 0.95, 4.259], [7.511, 4.353, 6.319], [2.07, 6.314, 3.406], [4.645, 6.724, 3.451], [4.275, 0.041, 0.048], [6.252, 6.691, 6.817], [7.329, 6.692, 2.114], [4.328, 5.082, 8.721], [0.764, 2.412, 6.228], [8.316, 4.356, 1.17], [6.411, 2.265, 4.729], [8.02, 2.053, 8.343], [6.922, 9.012, 5.3], [1.116, 0.13, 1.308], [6.815, 4.441, 8.917], [0.465, 2.683, 0.346], [1.528, 7.671, 1.099], [8.423, 7.005, 4.715], [8.015, 0.095, 3.3], [6.74, 5.01, 4.201], [9.862, 5.928, 2.156], [2.652, 3.247, 8.319], [2.428, 0.327, 6.654], [5.067, 2.549, 0.389], [0.209, 8.269, 3.432], [2.337, 5.238, 6.781]], "Si": [[9.214, 2.96, 1.551], [3.527, 4.295, 7.466], [3.103, 0.511, 3.569], [9.539, 8.828, 7.436], [4.493, 8.647, 8.868], [3.736, 9.335, 6.129], [7.459, 8.124, 9.391], [3.259, 7.377, 3.952], [4.58, 1.146, 1.216], [8.142, 5.405, 5.12], [1.338, 8.773, 2.31], [6.474, 8.345, 6.767], [8.494, 6.02, 1.275], [7.407, 0.44, 1.804], [1.174, 0.934, 5.814], [9.801, 6.128, 8.529]], "Ti": [[6.09, 0.606, 4.211]]}}, "run_times": ["a learned potential's quench at 7 K/ps in LAMMPS, 4 melts to a run, 4 runs (398 to 401 atoms): 5,372 to 5,714 s each on 4 vCPUs (AMD EPYC).", "a learned potential's quench of 6 small cells in LAMMPS (80 atoms): 201 s on 4 vCPUs (AMD EPYC).", "r²SCAN relaxation, 6 runs (78 to 80 atoms): 27 to 66 s each on 16 vCPUs (Intel Xeon).", "r²SCAN single point, 6 runs (78 to 80 atoms): 7 to 15 s each on 16 vCPUs (AMD EPYC, Intel Xeon).", "HSE06 single point, 6 runs (78 to 80 atoms): 14 to 33 s each on 16 vCPUs (Intel Xeon)."]}